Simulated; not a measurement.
{"material": "Fm-3m ErSb(100) on I4/mmm XeF₂(101)", "family": "metals on semiconductors and insulators", "design": {"substrate": "XeF2", "film": "ErSb", "fit": 1}, "method": "Our DFT code. r²SCAN+rVV10 with PAW at 480 eV and a dipole correction, on two stoichiometric slabs that meet at one interface, in vacuum. A metal's slab is about 12 Å thick, and another's about 18 to 22 Å, or less in the densest crystals. The learned potential PET-MAD, with D3, thins the strained film, relaxes each slab's far face, and searches the placings of a few stored endings. It moves a magnetic metal, and some other magnets, only as a whole, and those thin as a usual metal does. For up to three pairs of endings, DFT then relaxes up to 6 Å on each side of the interface, with the rest of the film rigid, and the same atoms of each slab alone. The values are those of the pair with the highest work of separation less the cost of its two cuts, which is the potential's less what the bare slabs gain in DFT. Band edges are the unstrained bulk crystals' in HSE06, plus spin–orbit shifts from r²SCAN in VASP where an element is as heavy as Cu (in a magnet, only with Se, Br, Te or I). They are lined up by the atoms' potentials in each slab's middle, and followed to the interface along any field there. Where a metal's carriers enter r²SCAN's own bands, they are read just behind the relaxed atoms. The crystals were relaxed once beforehand in VASP's r²SCAN+rVV10, and PET-MAD ranked their faces.", "check_against_measurements": {"summary": "The barriers were compared with published measurements on 249 pairs, whatever face was measured and with a pair's two barriers related by its measured gap, and were 0.45 eV off for electrons and 0.53 for holes (root mean square), with the largest misses on wide gaps. Their differences between two substrates under one metal beat predicting none, though for electrons only narrowly without the gaps of over 5 eV, but those between two metals on one substrate didn't: they were 0.44 eV off against 0.38, though 70% of those measured at 0.2 eV or more had the right sign. The works were compared with those of 62 pairs, mostly from liquid drops on ceramics or glass and then raised by 28% (the median by which the solid metals' calculated surface energies exceed their liquids' measured surface tensions), and were 0.76 J/m² too high on average, most of all on nitrides, SiC and diamond, and their differences were worse than predicting none (1.04 against 0.54 J/m²). The dipole is unchecked. Where two metals' barriers were calculated to differ by 0.65 eV or more, the measured difference was typically a third of that, so a ranking of metals is the calculation's, and may not hold in real contacts. The 25 electron barriers that were calculated at 0.6 eV or less, with 1.5 eV or more for holes, were 0.5 eV too low on average. About a fifth of the library was added after this comparison: most of its magnets, ordered alloys and semimetals, every crystal of over 24 atoms, and those with Pr, Nd or a noble gas. Eleven electron barriers with those metals, seven of them Cr's, were then 0.77 eV off, or 0.43 without Cr on BN, which was 2.2 eV too low. Three more were stopped unfinished.", "properties": {"electron barrier": {"bar": "missed, with an error in a change of substrate of 0.63 eV, against a bar of 0.40 and 1.31 for predicting no change", "least_change_taken_as_resolved": "0.65 eV"}, "hole barrier": {"bar": "missed, with an error in a change of substrate of 0.80 eV, against a bar of 0.40 and 1.71 for predicting no change", "least_change_taken_as_resolved": "0.8 eV"}}, "failed": {"a barrier's change between two metals on one substrate": "an error of 0.44 eV, against a bar of 0.40 and 0.38 for predicting no change", "work of separation": "an error in a change of 1.04 J/m², against a bar of 0.45 and 0.54 for predicting no change"}}, "known_limit": "Against measurements of liquid metals on crystals with a gap, this method's works of separation did worse than predicting no change. They are those of ideal, clean faces, and can be many times the measured ones, above all on diamond, SiC and nitrides. Where our DFT code holds a lanthanide's 4f shell in the core, it uses pslibrary's PAW files with an added f projector. That projector was set by agreement with VASP, so a repeat in VASP isn't wholly independent. Our DFT code often warns that a k-mesh, which is shifted off Γ, lacks the crystal's symmetry. For 107 bulk crystals with that warning, the HSE06 gaps were within 0.1 eV of VASP's. Its effect on the slabs is untested.", "no_result": "In the learned potential PET-MAD the two crystals' atoms mix at once, so the search found no abrupt interface.", "run_times": ["r²SCAN+rVV10 potentials and edges of a bulk crystal in our DFT code (3 atoms): 5 s on 16 vCPUs (AMD EPYC).", "HSE06 band edges of a bulk crystal in our DFT code (3 atoms): 7 s on 16 vCPUs (AMD EPYC)."]}